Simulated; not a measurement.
{"series": "Local modes of Mg_Si–H_i in β-Si₃N₄, by charge", "what_changes": "the charge", "about": "These values are gathered from the members' own records, and the series may have further members that aren't given here. A pair of members is compared in the methods that have both. The methods disagree on it if two put it in opposite orders, each by more than any stated margin, and it's otherwise too close to tell if one is within that margin. Signs are counted likewise. A percentage is null where the mean size is within the margin. Agreement between methods doesn't show that they're right.", "quantities": [{"quantity": "the harmonic wavenumber of the highest local vibrational mode of the defect's light atoms and their neighbours, in cm⁻¹", "methods_and_checks": ["Plane-wave PAW DFT in VASP, by finite displacements, in cells of 64 to 224 sites. Each method relaxes the defect itself, on one fixed lattice. A mode counts as local only outside the host's phonon bands, so a defect with none may still vibrate faster than one whose mode lies in a gap between them. Another method's value is for the mode that is highest in r²SCAN, though it may not be that method's own highest. It's r²SCAN's value times their ratio, which may be from a smaller cell or fewer k-points. A small v is a vacancy. For modes of H, r²SCAN passed a check against 43 measured lines, mostly stretches, in Si, Ge, III–V and II–VI compounds and oxides. Taking the anharmonic fundamental where one is given, it was 3.3% off on average and 12% at worst, and its changes between defects in one host were 15% off, with the right sign in all 61 that were over 3%. Ten of those stretches have only a harmonic value, which was 5% too high on average. With the same anharmonic shifts, HSE06 was about 4% off (mostly too high), PBEsol 6% (mostly too low) and RPBE 3%."], "members": [{"member": "-1", "note": "In r²SCAN it lies 162% above the host's phonon bands. The light atom with the largest share is H (94%), which is nearest to N at 1.04 Å.", "r²SCAN": 2942.0, "HSE06": 3011.0, "PBEsol": 2739.0, "RPBE": 2868.0}, {"member": "0", "note": "In r²SCAN it lies 195% above the host's phonon bands. The light atom with the largest share is H (94%), which is nearest to N at 1.03 Å and Mg at 2.11 Å.", "r²SCAN": 3303.0, "HSE06": 3359.0, "PBEsol": 3204.0, "RPBE": 3266.0}], "agreement": {"margin": 10.0, "all methods": {"on_each_member's_sign": {"agree": 2, "disagree": 0}, "on_each_pair's_order": {"agree": 1, "disagree": 0}}, "HSE06 against r²SCAN": {"on_each_member's_sign": {"agree": 2, "disagree": 0}, "on_each_pair's_order": {"agree": 1, "disagree": 0}, "mean_difference": 62.5, "mean_absolute_difference_as_percent_of_the_mean_size": 2.0, "mean_absolute_difference_in_changes_between_members_as_percent_of_their_mean_size": 3.6}, "PBEsol against r²SCAN": {"on_each_member's_sign": {"agree": 2, "disagree": 0}, "on_each_pair's_order": {"agree": 1, "disagree": 0}, "mean_difference": -151.0, "mean_absolute_difference_as_percent_of_the_mean_size": 4.8, "mean_absolute_difference_in_changes_between_members_as_percent_of_their_mean_size": 28.8}, "RPBE against r²SCAN": {"on_each_member's_sign": {"agree": 2, "disagree": 0}, "on_each_pair's_order": {"agree": 1, "disagree": 0}, "mean_difference": -55.5, "mean_absolute_difference_as_percent_of_the_mean_size": 1.8, "mean_absolute_difference_in_changes_between_members_as_percent_of_their_mean_size": 10.2}}}]}